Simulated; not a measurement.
{"series": "Crystals of C and Mo", "what_changes": "the composition, and with it the structure", "about": "These values are gathered from the members' own records, and the series may have further members that aren't given here. A pair of members is compared in the methods that have both. The methods disagree on it if two put it in opposite orders, each by more than any stated margin, and it's otherwise too close to tell if one is within that margin. Signs are counted likewise. A percentage is null where the mean size is within the margin. Agreement between methods doesn't show that they're right.", "quantities": [{"quantity": "the static energy of formation from the elements, in eV an atom", "methods_and_checks": ["Plane-wave PAW DFT, with no Hubbard U or spin–orbit coupling. rev-vdW-DF2 made the structures, and the other functionals are single points on those. Each energy had a search for lower electronic states, and is extrapolated to no smearing. optB88-vdW is close kin to rev-vdW-DF2, so their agreement shows little, and RPBE has no dispersion, which leaves layered and molecular crystals strained or unbound. C is counted from graphite. This sort of solid hasn't been checked against measurements here."], "members": [{"member": "MoC in P-6m2 (187)", "rev-vdW-DF2": -0.197, "r²SCAN+rVV10": -0.188, "optB88-vdW": -0.167, "RPBE": -0.103}, {"member": "Mo2C in Pbcn (60)", "rev-vdW-DF2": -0.171, "r²SCAN+rVV10": -0.148, "optB88-vdW": -0.15, "RPBE": -0.131}], "agreement": {"margin": 0.01, "all methods": {"on_each_member's_sign": {"agree": 2, "disagree": 0}, "on_each_pair's_order": {"agree": 0, "disagree": 1}}, "r²SCAN+rVV10 against rev-vdW-DF2": {"on_each_member's_sign": {"agree": 2, "disagree": 0}, "on_each_pair's_order": {"agree": 1, "disagree": 0}, "mean_difference": 0.016, "mean_absolute_difference_as_percent_of_the_mean_size": 8.7, "mean_absolute_difference_in_changes_between_members_as_percent_of_their_mean_size": 53.8}, "optB88-vdW against rev-vdW-DF2": {"on_each_member's_sign": {"agree": 2, "disagree": 0}, "on_each_pair's_order": {"agree": 1, "disagree": 0}, "mean_difference": 0.0255, "mean_absolute_difference_as_percent_of_the_mean_size": 13.9, "mean_absolute_difference_in_changes_between_members_as_percent_of_their_mean_size": 34.6}, "RPBE against rev-vdW-DF2": {"on_each_member's_sign": {"agree": 2, "disagree": 0}, "on_each_pair's_order": {"agree": 0, "disagree": 1}, "mean_difference": 0.067, "mean_absolute_difference_as_percent_of_the_mean_size": 36.4, "mean_absolute_difference_in_changes_between_members_as_percent_of_their_mean_size": 207.7}}}]}